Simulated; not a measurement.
{"property": "local vibrational modes of a defect", "host": "bixbyite Y₂O₃", "formula": "Y2O3", "defect": "Ca on a site of Y paired with an interstitial H", "symbol": "Ca_Y–H_i", "charge": "0", "space_group_of_the_host": "Ia-3", "series": ["Local modes of an interstitial H paired with another defect, in bixbyite Y₂O₃", "Local modes of Ca_Y–H_i in bixbyite Y₂O₃, by charge", "Local modes of Ca_Y–H_i(0) across hosts"], "method": "Every value is calculated by DFT, and not measured, in the plane-wave PAW program VASP 6.6.1, and is in the meta-GGA r²SCAN unless it's under another method's name. The cell has 80 sites, on the lattice of r²SCAN in our DFT code, with one mean-value k-point, a cutoff of 500 eV and the PAW files Ca_sv_GW, H_GW, O_GW_new and Y_sv. Each run began with a rough one in PBEsol. The form and spin that it starts from were the lowest at this charge in HSE06, in a search of many sites, shapes and spins in our DFT code, on an earlier build, in which this charge is stable for some Fermi levels. That leaves out states whose carrier spreads into the host's bands. Such a search misses a lower form in about 4% of cases. r²SCAN relaxed that start, and moved the light atom (H#1) by ±0.02 Å along three axes. The other force constants began as the perfect supercell's in r²SCAN, with guessed springs for new bonds. Those that a local mode needs were then calculated, by further moves along it, until at least 95% of it lay along calculated moves. That analysis is by our own code. To compare methods, the screened hybrid HSE06 and the GGAs PBEsol and RPBE were each set to relax the defect in that cell, and to move it there along the highest of those modes, up to three (only the highest of a degenerate set), allowing for a small change in their shape. All keep that one lattice. Each method's own would change its values. A stretch's anharmonic levels solve Schrödinger's equation on r²SCAN's curve along that mode alone. That leaves out its coupling to bends, rotation and the neighbours' own motion, which matters most for H between two atoms or in a strong hydrogen bond. There is no dispersion term, spin–orbit coupling, temperature or zero-point expansion of the lattice.", "lab_check": "For modes of H, r²SCAN passed a check against 43 measured lines, mostly stretches, in Si, Ge, III–V and II–VI compounds and oxides. Taking the anharmonic fundamental where one is given, it was 3.3% off on average and 12% at worst, and its changes between defects in one host were 15% off, with the right sign in all 61 that were over 3%. Ten of those stretches have only a harmonic value, which was 5% too high on average. With the same anharmonic shifts, HSE06 was about 4% off (mostly too high), PBEsol 6% (mostly too low) and RPBE 3%. Over both H and heavier atoms, 45 isotope shifts were 4.6% off. Most of the measured lines were read in abstracts, reviews and tables, and no mode in a gap of the host's bands was among them.", "known_error": "In 95 defects in oxides, nitrides and other crystals with wide gaps, a cell of about twice this size changed local modes by 0.5% on average and 2.6% at most, but for one that relaxed otherwise. A 2×2×2 k-mesh changed those of about 120 defects by 0.2% on average and 3% at most. Harder PAW files at 950 eV changed 115 defects' modes by 0.5% on average and 7% at most. Moving every atom changed three defects' by at most 0.2%. A mode near a band's edge can count as local in one cell and not in another, and one can be missed if it's weakly localised, above all in a gap, or if it lies mostly on a displaced neighbour. Under 1,000 cm⁻¹ HSE06's values, which come from its forces, are now and then rough. ", "definitions": "A local mode here lies outside the perfect crystal's phonon bands (over 1% above their top, or in a gap and 2.5% clear of them), and has at least 30% of its kinetic energy on the light atoms and their neighbours. The defect's other atoms may have modes of their own, which are given apart, and only where they were calculated and lie over 2% above the bands. The point group is that of the atoms within about 3 Å of the defect, to 0.05 Å. Modes that it makes degenerate are given as one, at their mean, since the cell's shape and its k-points can split them, and can lower the point group too. Wavenumbers are harmonic unless they're called anharmonic, and are for each element's commonest isotope. Whether a mode shows in infrared absorption or Raman scattering isn't calculated. A light atom's force constants and own wavenumbers are with every other atom held, along its three principal axes, and aren't lines of a spectrum. Its quartiles are those of the wavenumbers among which its kinetic energy along that axis is shared once all atoms move. Inside the host's bands these are rough, since they rest mostly on the perfect crystal's force constants, and are no sharp lines. A small v is a vacancy.", "structure_in_r²SCAN": {"shape": "One Ca lies on a 6-fold site of Y, with 6 O at 2.27 to 2.45 Å and 1 H at 2.57 Å. One H lies between the sites, with 1 O at 0.98 Å. Those two atoms are 2.57 Å apart.", "point_group": "C1", "atoms_Å": {"H#1": "0.000 0.000 0.000", "O#2": "0.576 0.441 0.662", "Y#3": "-0.439 2.302 -0.322", "Ca#4": "2.374 -0.933 -0.281", "Y#5": "-0.069 -0.948 2.454", "O#6": "-1.462 0.526 -1.265"}, "largest_force_left_eV/Å": 0.008}, "electrons_in_r²SCAN": {"net_spin_μB": 0, "least_gap_within_one_spin_at_the_k_point_eV": 5.02, "energies_of_other_net_spins_above_it_unrelaxed_eV": {"2 μB": 5.02}}, "top_of_the_host's_phonon_bands_in_r²SCAN": "619 cm⁻¹, from the force constants of a perfect cell of 160 sites. Those lack the long-range field of the longest longitudinal optical waves, which may lie higher, or in a gap. Without that field a gap among the optical bands can also close, and a mode in it then isn't listed.", "local_modes": [{"r²SCAN_wavenumber_cm⁻¹": 3427, "degeneracy": 1, "lies": "454% above the host's phonon bands", "motion": "It mainly stretches O#2–H#1.", "shares_of_its_kinetic_energy": {"H#1": 0.94, "O#2": 0.06}, "moves_for_a_longest_of_1": {"H#1": "-0.57 -0.48 -0.67", "O#2": "0.04 0.03 0.04"}, "changes_of_bonds_with_those_moves": {"H#1–O#2": 1.06, "H#1–Y#3": 0.27, "H#1–Ca#4": 0.28, "H#1–Y#5": 0.43}, "direction_of_H#1's_move": "7° from a ⟨111⟩ direction", "isotopes_in_r²SCAN": [{"change": "D in place of H at H#1", "wavenumber_cm⁻¹": 2495, "shift_cm⁻¹": -931.7, "ratio_of_H's_to_D's": 1.373}, {"change": "¹⁸O in place of ¹⁶O at O#2", "wavenumber_cm⁻¹": 3416, "shift_cm⁻¹": -11.3}], "anharmonic_in_r²SCAN": {"fundamental_cm⁻¹": 3212, "change_from_the_harmonic_%": -6.3, "first_overtone_cm⁻¹": 6198, "fundamental_with_D_cm⁻¹": 2383, "ratio_of_H's_to_D's": 1.348, "change_in_O#2–H#1_in_Å_and_energy_in_eV": ["-0.259 2.878", "-0.130 0.484", "0.000 0.000", "0.130 0.251", "0.259 0.745", "0.389 1.258", "0.518 1.703"], "notes": ["Of the terms that are left out, the neighbours' giving way to its mean pull would by itself lower it by roughly 3%."]}, "by_method_cm⁻¹": {"r²SCAN": 3427, "HSE06": 3510, "PBEsol": 3183, "RPBE": 3308}, "methods'_range_as_%_of_their_mean": 9.7}, {"r²SCAN_wavenumber_cm⁻¹": 939, "degeneracy": 1, "lies": "52% above the host's phonon bands", "motion": "H#1 moves across its bond to O#2: a bend, or wag.", "shares_of_its_kinetic_energy": {"H#1": 0.95, "O#2": 0.02}, "moves_for_a_longest_of_1": {"H#1": "0.14 -0.87 0.48"}, "changes_of_bonds_with_those_moves": {"H#1–Y#3": 0.94, "H#1–Ca#4": -0.4, "H#1–Y#5": -0.76}, "direction_of_H#1's_move": "18° from a ⟨110⟩ direction", "isotopes_in_r²SCAN": [{"change": "D in place of H at H#1", "wavenumber_cm⁻¹": 688, "shift_cm⁻¹": -251.4, "ratio_of_H's_to_D's": 1.366}, {"change": "¹⁸O in place of ¹⁶O at O#2", "wavenumber_cm⁻¹": 938, "shift_cm⁻¹": -1.2}], "by_method_cm⁻¹": {"r²SCAN": 939, "HSE06": 961, "PBEsol": 959, "RPBE": 939}, "methods'_range_as_%_of_their_mean": 2.4}, {"r²SCAN_wavenumber_cm⁻¹": 755, "degeneracy": 1, "lies": "22% above the host's phonon bands", "motion": "H#1 moves across its bond to O#2: a bend, or wag.", "shares_of_its_kinetic_energy": {"H#1": 0.91, "O#2": 0.03}, "moves_for_a_longest_of_1": {"H#1": "-0.80 0.18 0.58"}, "changes_of_bonds_with_those_moves": {"H#1–Y#3": -0.25, "H#1–Ca#4": 0.88, "H#1–Y#5": -0.5}, "direction_of_H#1's_move": "14° from a ⟨110⟩ direction", "isotopes_in_r²SCAN": [{"change": "D in place of H at H#1", "no_value": "It then mixes with other modes, or no longer counts as local."}, {"change": "¹⁸O in place of ¹⁶O at O#2", "wavenumber_cm⁻¹": 753, "shift_cm⁻¹": -1.4}], "by_method_cm⁻¹": {"r²SCAN": 755, "HSE06": 780, "PBEsol": 773, "RPBE": 756}, "methods'_range_as_%_of_their_mean": 3.3}], "light_atoms_in_r²SCAN": [{"atom": "H#1", "neighbours_Å": {"O#2": 0.982, "Y#3": 2.365, "Ca#4": 2.567, "Y#5": 2.632}, "nearest_N_O_or_F_that_it_faces": "O#6, at 2.00 Å from it and 2.81 Å from O#2, with an angle of 137° at the H", "principal_axes": [{"axis": "-0.57 -0.48 -0.67", "force_constant_eV/Å²": 41.0, "own_wavenumber_cm⁻¹": 3325, "quartiles_cm⁻¹": [3430, 3430, 3430]}, {"axis": "0.14 -0.85 0.50", "force_constant_eV/Å²": 3.13, "own_wavenumber_cm⁻¹": 919, "quartiles_cm⁻¹": [940, 940, 940]}, {"axis": "-0.81 0.19 0.55", "force_constant_eV/Å²": 1.97, "own_wavenumber_cm⁻¹": 728, "quartiles_cm⁻¹": [750, 750, 750]}], "harmonic_zero_point_energy_saved_by_D_meV": 88}], "bonds_by_method_Å": {"H#1–O#2": {"r²SCAN": 0.982, "HSE06": 0.977, "PBEsol": 1.002, "RPBE": 0.99}, "H#1···O#6": {"r²SCAN": 2.004, "HSE06": 1.994, "PBEsol": 1.924, "RPBE": 1.955}}, "host_crystal": {"primitive_cell_Å": ["5.3045 5.3045 5.3045", "5.3045 -5.3045 -5.3045", "-5.3045 5.3045 -5.3045"], "supercell_matrices": {"80 sites": [[1, 0, 1], [0, 1, 1], [-1, -1, 0]]}}, "run_times": ["r²SCAN relaxation, force constants and local modes, in VASP, in the small cell (81 atoms): 1,793 s on 16 vCPUs (AMD EPYC).", "HSE06 relaxation and displacements, in VASP, in the small cell (81 atoms): 3,369 s on 32 vCPUs (AMD EPYC).", "PBEsol relaxation and displacements, in VASP, in the small cell (81 atoms): 747 s on 16 vCPUs (AMD EPYC).", "RPBE relaxation and displacements, in VASP, in the small cell (81 atoms): 687 s on 16 vCPUs (Intel Xeon).", "r²SCAN single point at another spin, in VASP, in the small cell (81 atoms): 390 s on 16 vCPUs (AMD EPYC)."]}